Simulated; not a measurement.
{"reaction": "Mo(cyclo[CH2CHCHCHCHCHCH])(CO)2 + Si(OH)(CH3)(OSiH3)2 → MoH(cyclo[CH2CHCHCHCHCHCH])(OSi(CH3)(OSiH3)2)(CO)2", "site": "Si(OH)(CH3)(OSiH3)2 stands for a silanol beside a methyl. The surface is a low-k SiOCH.", "fragment": "Mo(cyclo[CH2CHCHCHCHCHCH])(CO)2 is a fragment of the precursor Mo(cyclo[CH2CHCHCHCHCHCH])(CO)3, and the cost of making it is left out.", "what": "Oxidative addition. It breaks H–O, and makes Mo–H and Mo–O.", "about": "In area-selective deposition, unwanted growth often starts at a few sites or flaws of the surface that should stay bare. This is one first reaction at such a site, of a precursor, a fragment of one, an inhibitor, a co-reactant or a by-product. The second reactant is a small molecule that stands for one site of a surface, and its other groups only cap the bonds that would go on into the solid. It's free in the gas, so it lacks the solid's stiffness, crowding and neighbouring sites, and a cap that bends round and binds can set a value or a trend. Each molecule is taken as a monomer, though some dimerise, as many of Al's do. The entropies and rates are those of two free molecules, so they don't give a chance of sticking to a surface. The reaction was listed by rule, so the same pair may react faster in another way, and its molecules may never have been made. A complex may be held by a cap, and needn't be the lowest. Formulas show which atoms were joined at the start, and no multiple bonds.", "method": {"program": "PySCF 2.15.1, in Gaussian basis sets with density fitting. Elements beyond Kr have scalar-relativistic core potentials, and lighter ones no relativity.", "search": "The learned potential OrbMol-v2 searched each molecule's shapes, conformers and spins. It sought the path from random guesses with the bonds half made, and by drawing the free molecules together, and followed each saddle down on both sides. Isomers of one complex are taken to interconvert freely.", "structures": "The lowest few forms of each molecule and the lowest path's saddles were relaxed in ωB97X-D3(BJ), in def2-TZVP with def2-SVP on C and H. So were that path's intermediates, and the reactants' complex and the deepest one where the potential binds them by over 34 kJ/mol, in one whole spin. That functional also gave the harmonic vibrations (by finite differences), the dipoles, the Mayer bond orders and the Hirshfeld charges, whose free atoms are spherical, spin-restricted Hartree–Fock ones.", "energies": "Single points on those structures in def2-TZVPD, with no counterpoise correction. ωB97M-V is the main method, and each molecule has the spin that is lowest in it. Open shells are unrestricted, and so is a singlet saddle, pair's complex or molecule with a partly filled d shell, where ωB97X-D3(BJ) finds that lower. Those states were tested for stability only in that functional, from which the others start. The d⁰ molecules of Cr, Ru and Os were tested too, unless a doubt says otherwise, but are taken as open shells only where all four functionals prefer that by 8 kJ/mol or more, since exact exchange favours it. Other singlet molecules are restricted and untested. r²SCAN has no exact exchange, and usually puts barriers too low. Spin–orbit coupling is left out, but for the levels of free O, OH and halogen atoms, which are from separate first-order PBE0 runs in our DFT code.", "thermal_terms": "Ideal gases at 1 bar, of rigid rotors with unscaled harmonic vibrations, each in one conformer. The entropy of modes under about 100 cm⁻¹ is damped by Grimme's formula. All the methods share these terms.", "rates": "Transition-state theory from the free reactants over each saddle, with Eckart's tunnelling. That is in series with their meeting, as hard spheres 5 Å across, and with the products' parting, by detailed balance with such a meeting (or for a single product, with its falling apart at kT/h). They're forward rates, in the limit of high pressure, with any complex in a steady state. An error of 10 kJ/mol changes one eightfold at 300 °C. The shared entropies' error can be tenfold too, and isn't in the spread.", "starts": "The second search also started from saddles that further searches had found on the potential, mostly by starting from the same molecule's at other sites."}, "known_errors": ["Against measurements on small molecules, ωB97M-V missed three of our five marks. Its reaction enthalpies are off by 7 kJ/mol on average (8%) in 27 cases with no transition metal, which passed, and by 20 (24%) in 14 with one, which missed. Its 16 rates of abstraction are off threefold on average, which passed. Its 12 other rates are off twentyfold, and their changes between like cases by 106%, which missed. The worst are its only two of transition metals: Ti(NMe2)4 with NH3 is ten million times too slow, for no known reason, and Fe(CO)4 with H2, which changes spin, 20,000 times too fast. Its 20 activation energies are off by 7 kJ/mol (42%), which missed. In that order CCSD(T), which lacks that Ti case, is off by 6%, 16%, elevenfold, eightfold and 21%. Four more cases have no calculated rate. Nearly all the rates are of silanes and germanes, and none is of Mo, W, Ru, Rh or Ir, nor of an exchange between centres, a silylation, an addition to an oxo or a transfer of O.", "In 47 random cases with a rate, most of them small, a separate search from other random starts gave one over ten times higher in 1 (2%), by 300,000 times, and over ten times lower in 2.", "DFT refines only the potential's lowest saddle for a stage, unless that fails. ", "No site's model was checked against a measurement on a surface. So a small difference between two sites may be chance."], "molecules": {"Mo(cyclo[CH2CHCHCHCHCHCH])(CO)2": {"spin": "singlet", "charges_e": ["Mo +0.37"], "dipole_D": 3.88, "symmetry_number": 1}, "Si(OH)(CH3)(OSiH3)2": {"spin": "singlet", "reacting_bonds": ["H–O 0.96 Å, order 0.93"], "dipole_D": 0.54, "symmetry_number": 1}, "MoH(cyclo[CH2CHCHCHCHCHCH])(OSi(CH3)(OSiH3)2)(CO)2": {"spin": "singlet", "reacting_bonds": ["Mo–H 1.70 Å, order 0.79", "Mo–O 2.08 Å, order 0.62"], "charges_e": ["Mo +0.43"], "dipole_D": 4.31, "symmetry_number": 1}}, "the_parted_bond_in_the_product": "H–O 3.57 Å, order 0.00", "reaction_enthalpy_at_298_K_kJ_mol": {"ωB97M-V": -89.0, "PW6B95-D3(BJ)": -76.0, "PBE0-D3(BJ)": -67.1, "r²SCAN-D4": -78.0, "range": "21.9 kJ/mol, 28% of their mean size", "signs": "agree"}, "of_which_zero_point_kJ_mol": -0.7, "reaction_entropy_at_298_K_J_mol_K": -213.5, "ωB97M-V_reaction_free_energy_at_1_bar_kJ_mol": {"100 °C": -8.4, "200 °C": 14.3, "300 °C": 36.9, "400 °C": 59.6}, "paths": [{"whole_spin": "singlet", "tries": 226, "path": "The lowest that one search found. A lower one may exist.", "another_search": "Those tries were in two searches, and the other's path is 0.1 powers of ten slower at 300 °C in ωB97M-V.", "stages": [{"saddle_between": "the reactants' complex and the product, by descents on the potential, whose saddle is like this one", "imaginary_mode_cm-1": "1153i", "enthalpy_over_the_free_reactants_at_298_K_kJ_mol": {"ωB97M-V": -6.3, "PW6B95-D3(BJ)": -4.5, "PBE0-D3(BJ)": -13.1, "r²SCAN-D4": -26.6, "range": "22.1 kJ/mol, 175% of their mean size", "signs": "agree"}, "of_which_zero_point_kJ_mol": -6.4, "entropy_at_298_K_J_mol_K": -212.3, "parting": ["H–O 1.42 Å, order 0.22"], "forming": ["Mo–H 1.69 Å, order 0.56", "Mo–O 2.19 Å, order 0.37"], "charge_on_the_first_reactants_atoms_e": 0.28, "structure_Å": "Mo 0.00 0.00 0.00; C -1.55 1.00 -1.38; H -1.58 0.98 -2.47; C -2.21 -0.07 -0.73; H -2.66 -0.81 -1.39; C -2.22 -0.37 0.68; H -2.51 -1.40 0.90; C -1.71 0.36 1.73; H -1.66 -0.14 2.70; C -1.42 1.85 1.67; H -1.00 2.17 2.64; H -2.35 2.43 1.51; C -0.40 2.13 0.58; H 0.38 2.85 0.81; C -0.69 1.99 -0.80; H -0.09 2.56 -1.51; C 1.38 0.37 1.39; O 2.12 0.68 2.21; C 1.35 0.04 -1.42; O 2.13 0.05 -2.27; C -1.19 -4.21 1.79; H -2.09 -3.63 2.04; H -1.40 -4.82 0.89; H -0.99 -4.90 2.63; Si 0.26 -3.11 1.51; O 0.06 -2.17 0.21; H 1.09 -1.28 -0.19; O 1.62 -4.03 1.33; Si 2.92 -3.84 0.35; H 3.21 -2.40 0.15; H 4.09 -4.50 0.98; H 2.66 -4.46 -0.98; O 0.52 -2.19 2.86; Si 1.70 -2.24 3.99; H 3.04 -2.12 3.36; H 1.49 -1.10 4.92; H 1.64 -3.51 4.75"}], "lowest_complexes_found": [{"what": "the reactants' complex", "enthalpy_over_the_free_reactants_at_298_K_kJ_mol": {"ωB97M-V": -127.8, "PW6B95-D3(BJ)": -130.6, "PBE0-D3(BJ)": -138.5, "r²SCAN-D4": -131.1, "range": "10.7 kJ/mol, 8% of their mean size", "signs": "agree"}, "entropy_at_298_K_J_mol_K": -231.9, "parting": ["H–O 0.97 Å, order 0.90"], "forming": ["Mo–H 2.79 Å, order 0.00", "Mo–O 3.70 Å, order 0.00"], "other_bonds_between_the_two": ["Mo–Si 2.55 Å, order 0.65", "Mo–H 1.75 Å, order 0.50"], "charge_on_the_first_reactants_atoms_e": 0.24}]}], "rates": {"°C": [100, 200, 300, 400], "log10_rate_constant_cm3_per_molecule_and_s": {"ωB97M-V": [-16.7, -16.8, -16.8, -16.8], "PW6B95-D3(BJ)": [-17.0, -17.0, -17.0, -16.9], "PBE0-D3(BJ)": [-15.8, -16.0, -16.2, -16.3], "r²SCAN-D4": [-13.9, -14.5, -15.0, -15.2], "range": [3.1, 2.5, 2.0, 1.7]}, "ωB97M-V_log10_chance_per_collision": [-7.1, -7.2, -7.3, -7.3], "ωB97M-V_limited_at_300_°C_by": "a saddle", "ωB97M-V_tunnelling_factor_at_the_highest_saddle": [1.0, 1.0, 1.0, 1.0]}, "doubts": ["Some of these results are doubtful; see the notes after them."], "notes_on_the_results": {"doubts": ["The product's values are for its lowest isomer, whose new ligands are 140° apart. The path may end in a higher isomer that has them side by side, and no way between the two was sought."]}, "run_times": ["search over shapes, conformers and spins, with the learned potential OrbMol-v2, 2 runs (17 to 20 atoms): 109 to 135 s each on 4 vCPUs (AMD EPYC, Intel Xeon).", "ωB97X-D3(BJ) relaxations and vibrations, and single points in four functionals, in PySCF, 2 runs (17 to 20 atoms): 1,464 to 4,567 s each on 8 vCPUs (AMD EPYC).", "search over shapes, conformers and spins, with the learned potential OrbMol-v2 (37 atoms): 302 s on 16 vCPUs (Intel Xeon).", "ωB97X-D3(BJ) relaxations and vibrations, and single points in four functionals, in PySCF (37 atoms): 28,754 s on 32 vCPUs (Intel Xeon).", "search for a reaction's path, with the learned potential OrbMol-v2, 2 runs (37 atoms): 2,783 to 3,107 s each on 16 vCPUs (AMD EPYC).", "ωB97X-D3(BJ) saddle search and vibrations, and single points in four functionals, in PySCF, 2 runs (37 atoms): 13,905 to 16,831 s each on 32 vCPUs (AMD EPYC, Intel Xeon).", "ωB97X-D3(BJ) relaxation of a complex, its vibrations, and single points in four functionals, in PySCF, 2 runs (37 atoms): 14,796 to 19,963 s each on 32 vCPUs (AMD EPYC, Intel Xeon)."]}